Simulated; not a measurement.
{"formula": "RaP3", "space_group": "C2/m", "property": "orbital make-up of the electronic states", "method": {"name": "r²SCAN+rVV10, with Löwdin's projections of the states", "program": "our DFT code", "known_error": "In our tests on 61 crystals, our DFT code and VASP agreed within 0.05 eV on a centre and 1 point on a share nine times in ten, but another choice of orbitals often changes a share by 10 to 60% of itself, and typically moves a centre by 0.1 eV, or by 0.3 for an early metal's d and 0.7 for a metal's p."}, "notes": ["Our DFT code projects the states on free atoms' orbitals, made orthogonal by Löwdin's method, and our own script averages over energy, so counts and shares are approximate.", "A shell's centre is the mean energy of the middle 80% of its filled states, over all its element's atoms, and its marks are the means around their 10% and 90% points. Its count includes its share of the bonds, so a formally empty shell has one too.", "Energies are from the valence-band top, and states are counted down to −17 eV. A shell may have gaps between its marks, so its centre is a mean and needn't be a level. Weight in a distant band can pull a mark far out, and the centre too.", "The shares of the highest filled and the lowest empty state are means over any states that are degenerate with them. Those within 0.3 eV can differ, since a flatter band nearby can outweigh that state.", "The rest of the states lies in shells that aren't named, such as most elements' outer s, or in no orbital, as between the atoms. Most metals' empty p shells aren't projected on, so their neighbours' counts and shares take in part of that weight.", "The empty d shell of Ra is projected on for the shares, and not for the counts.", "The d shell of Ra is wide enough to take in part of the neighbours' states, so its weight in the filled states can be too high.", "The values leave out spin–orbit coupling.", "The remaining notes are on the crystal's structure and ground state.", "Nearly all the compounds of Ra from which the hull is built are copies of like elements' compounds, so a missing competing phase is likelier than usual."], "caution": "The crystal's structure or ground state is in some doubt; see the notes after the results.", "structure": {"cell": {"a": 11.943, "b": 7.742, "c": 4.873, "beta": 112.39}, "sites": [["Ra", "4i", 0.1735, 0, 0.31], ["P", "4i", 0.4114, 0, 0.0271], ["P", "8j", 0.0807, 0.2694, 0.7067]], "relaxed_in": "r²SCAN+rVV10", "starting_structure": "a guess, made by putting other elements into another crystal's structure, with its cell estimated from like compounds, by learned potentials and a fit to DFT's volumes"}, "values": {"filled_shells": {"P 3p": {"electrons_per_atom": 3.8, "centre_eV": -3.27, "lower_mark_eV": -9.3, "upper_mark_eV": -0.6}}, "shares_within_0.3_eV_of_the_valence_band_top_percent": {"P 3p": 84, "Ra 6d": 9, "the rest": 8}, "shares_within_0.3_eV_of_the_conduction_band_bottom_percent": {"Ra 6d": 53, "P 3p": 28, "the rest": 19}, "shares_of_the_highest_filled_state_percent": {"P 3p": 88, "Ra 6d": 7, "the rest": 5}, "shares_of_the_lowest_empty_state_percent": {"Ra 6d": 55, "P 3p": 26, "the rest": 19}}, "ground_state": {"method": "r²SCAN+rVV10", "program": "our DFT code", "energy_above_hull_meV_per_atom": 0, "magnetic_order": "none"}, "notes_on_the_results": {"notes": ["The remaining notes are on the crystal's structure and ground state.", "At its size, the gap in r²SCAN+rVV10 is typically 20 to 40% too narrow, by our tests, and can be under half the real one."]}, "run_times": {"this_property": ["Our DFT code, r²SCAN+rVV10 single point with density of states, 2 runs (8 atoms, 175 k-points, 972-point k-mesh for the density of states): 31 to 34 s each on 16 vCPUs (Intel Xeon).", "Of these, the runs added for the analysis of the shells (methods run: r²SCAN+rVV10) used 9.1 vCPU-minutes.", "Of these, the runs added for the analysis of the band edges (methods run: r²SCAN+rVV10) used 8.3 vCPU-minutes.", "A calculation may also rest on runs that weren't added for it."]}}